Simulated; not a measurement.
{"series": "Wet etching by H₃O⁺ (hydrolysis), with 3 further water molecules: Si(OH)–NHSiH₃, with NHSiH₃ or OSiH₃ on the centre", "what_changes": "the number of OSiH₃ groups on the centre", "about": "These values are gathered from the members' own records, and the series may have further members that aren't given here. A pair of members is compared in the methods that have both. The methods disagree on it if two put it in opposite orders, each by more than any stated margin, and it's otherwise too close to tell if one is within that margin. Signs are counted likewise. A percentage is null where the mean size is within the margin. Agreement between methods doesn't show that they're right.", "quantities": [{"quantity": "the free-energy barrier at 25 °C, in kJ/mol, as the largest rise from the separate reactants, their complex or an intermediate", "methods_and_checks": ["Each cluster is a free molecule, whose name gives the bond that breaks after a dash, or as atoms 1 and 2 of its SMILES, and one step's rate isn't a film's etch rate. The functionals' values are def2-TZVPD single points by PySCF 2.15.1, in SMD water unless another continuum is named, on B3LYP-D4's structures, which a learned potential proposed, and with B3LYP-D4's vibrations. Any CCSD(T) is Psi4 1.11's DLPNO, with MP2's correction to the basis limit and ωB97M-V's solvation. The separate reactants are the cluster alone, and the etchant with its waters, each at 1 mol/L but for water, which is pure. Every method's barrier is along the path whose top is the lowest found by ωB97M-V, though it may start from a minimum beside that path, and every method's highest free energy is on that same path, which needn't be the lowest by the other methods. These calculations missed their check against measurements. ωB97M-V's barriers are 13 kJ/mol (17%) off on average for molecules in water, and order 49 of 53 clearly different pairs rightly, but its differences are about as far off as the measured ones are large. Against films' etch rates it's 27 kJ/mol (30%) off for Si, Ge and their compounds, and 44 (54%) too low for metals' oxides. It orders only 24 of 35 clear pairs of films rightly, and wrongly makes nitride faster than silica in dilute HF, and Ge slower than Si in H₂O₂.", "Water's own path also runs in such a bath, so a barrier above water's doesn't mean that this etchant slows the step."], "members": [{"member": "Si(NHSiH₃)₂(OH)–NHSiH₃", "note": "Associative.", "ωB97M-V": 47.3, "PBE0-D3(BJ)": 54.7, "r²SCAN-D4": 52.3, "LC-ωPBE-D3(BJ)": 53.3, "CCSD(T)": 49.5, "ωB97M-V in C-PCM": 42.9}, {"member": "Si(NHSiH₃)(OSiH₃)(OH)–NHSiH₃", "note": "Associative.", "ωB97M-V": 51.1, "PBE0-D3(BJ)": 53.4, "r²SCAN-D4": 50.6, "LC-ωPBE-D3(BJ)": 51.1, "ωB97M-V in C-PCM": 52.3}, {"member": "Si(OSiH₃)₂(OH)–NHSiH₃", "note": "Associative.", "ωB97M-V": 47.6, "PBE0-D3(BJ)": 53.6, "r²SCAN-D4": 49.7, "LC-ωPBE-D3(BJ)": 52.3, "ωB97M-V in C-PCM": 43.8}], "agreement": {"margin": 4.0, "all methods": {"on_each_member's_sign": {"agree": 3, "disagree": 0}, "on_each_pair's_order": {"agree": 0, "disagree": 0, "too_close_to_tell": 3}}, "PBE0-D3(BJ) against ωB97M-V": {"on_each_member's_sign": {"agree": 3, "disagree": 0}, "on_each_pair's_order": {"agree": 0, "disagree": 0, "too_close_to_tell": 3}, "mean_difference": 5.23, "mean_absolute_difference_as_percent_of_the_mean_size": 10.8, "mean_absolute_difference_in_changes_between_members_as_percent_of_their_mean_size": null}, "r²SCAN-D4 against ωB97M-V": {"on_each_member's_sign": {"agree": 3, "disagree": 0}, "on_each_pair's_order": {"agree": 0, "disagree": 0, "too_close_to_tell": 3}, "mean_difference": 2.2, "mean_absolute_difference_as_percent_of_the_mean_size": 5.2, "mean_absolute_difference_in_changes_between_members_as_percent_of_their_mean_size": null}, "LC-ωPBE-D3(BJ) against ωB97M-V": {"on_each_member's_sign": {"agree": 3, "disagree": 0}, "on_each_pair's_order": {"agree": 0, "disagree": 0, "too_close_to_tell": 3}, "mean_difference": 3.57, "mean_absolute_difference_as_percent_of_the_mean_size": 7.3, "mean_absolute_difference_in_changes_between_members_as_percent_of_their_mean_size": null}, "ωB97M-V in C-PCM against ωB97M-V": {"on_each_member's_sign": {"agree": 3, "disagree": 0}, "on_each_pair's_order": {"agree": 0, "disagree": 0, "too_close_to_tell": 3}, "mean_difference": -2.33, "mean_absolute_difference_as_percent_of_the_mean_size": 6.4, "mean_absolute_difference_in_changes_between_members_as_percent_of_their_mean_size": null}}}, {"quantity": "the path's highest free energy above the separate reactants at 25 °C, in kJ/mol", "methods_and_checks": ["Each cluster is a free molecule, whose name gives the bond that breaks after a dash, or as atoms 1 and 2 of its SMILES, and one step's rate isn't a film's etch rate. The functionals' values are def2-TZVPD single points by PySCF 2.15.1, in SMD water unless another continuum is named, on B3LYP-D4's structures, which a learned potential proposed, and with B3LYP-D4's vibrations. Any CCSD(T) is Psi4 1.11's DLPNO, with MP2's correction to the basis limit and ωB97M-V's solvation. The separate reactants are the cluster alone, and the etchant with its waters, each at 1 mol/L but for water, which is pure. Every method's barrier is along the path whose top is the lowest found by ωB97M-V, though it may start from a minimum beside that path, and every method's highest free energy is on that same path, which needn't be the lowest by the other methods. These calculations missed their check against measurements. ωB97M-V's barriers are 13 kJ/mol (17%) off on average for molecules in water, and order 49 of 53 clearly different pairs rightly, but its differences are about as far off as the measured ones are large. Against films' etch rates it's 27 kJ/mol (30%) off for Si, Ge and their compounds, and 44 (54%) too low for metals' oxides. It orders only 24 of 35 clear pairs of films rightly, and wrongly makes nitride faster than silica in dilute HF, and Ge slower than Si in H₂O₂.", "Water's own path also runs in such a bath, so a barrier above water's doesn't mean that this etchant slows the step."], "members": [{"member": "Si(NHSiH₃)₂(OH)–NHSiH₃", "ωB97M-V": 47.3, "PBE0-D3(BJ)": 54.7, "r²SCAN-D4": 52.3, "LC-ωPBE-D3(BJ)": 53.3, "CCSD(T)": 49.5, "ωB97M-V in C-PCM": 42.9}, {"member": "Si(NHSiH₃)(OSiH₃)(OH)–NHSiH₃", "ωB97M-V": 51.1, "PBE0-D3(BJ)": 53.4, "r²SCAN-D4": 50.6, "LC-ωPBE-D3(BJ)": 51.1, "ωB97M-V in C-PCM": 52.3}, {"member": "Si(OSiH₃)₂(OH)–NHSiH₃", "ωB97M-V": 47.6, "PBE0-D3(BJ)": 53.6, "r²SCAN-D4": 49.7, "LC-ωPBE-D3(BJ)": 52.3, "ωB97M-V in C-PCM": 43.8}], "agreement": {"margin": 4.0, "all methods": {"on_each_member's_sign": {"agree": 3, "disagree": 0}, "on_each_pair's_order": {"agree": 0, "disagree": 0, "too_close_to_tell": 3}}, "PBE0-D3(BJ) against ωB97M-V": {"on_each_member's_sign": {"agree": 3, "disagree": 0}, "on_each_pair's_order": {"agree": 0, "disagree": 0, "too_close_to_tell": 3}, "mean_difference": 5.23, "mean_absolute_difference_as_percent_of_the_mean_size": 10.8, "mean_absolute_difference_in_changes_between_members_as_percent_of_their_mean_size": null}, "r²SCAN-D4 against ωB97M-V": {"on_each_member's_sign": {"agree": 3, "disagree": 0}, "on_each_pair's_order": {"agree": 0, "disagree": 0, "too_close_to_tell": 3}, "mean_difference": 2.2, "mean_absolute_difference_as_percent_of_the_mean_size": 5.2, "mean_absolute_difference_in_changes_between_members_as_percent_of_their_mean_size": null}, "LC-ωPBE-D3(BJ) against ωB97M-V": {"on_each_member's_sign": {"agree": 3, "disagree": 0}, "on_each_pair's_order": {"agree": 0, "disagree": 0, "too_close_to_tell": 3}, "mean_difference": 3.57, "mean_absolute_difference_as_percent_of_the_mean_size": 7.3, "mean_absolute_difference_in_changes_between_members_as_percent_of_their_mean_size": null}, "ωB97M-V in C-PCM against ωB97M-V": {"on_each_member's_sign": {"agree": 3, "disagree": 0}, "on_each_pair's_order": {"agree": 0, "disagree": 0, "too_close_to_tell": 3}, "mean_difference": -2.33, "mean_absolute_difference_as_percent_of_the_mean_size": 6.4, "mean_absolute_difference_in_changes_between_members_as_percent_of_their_mean_size": null}}}]}